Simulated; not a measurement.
{"series": "Reactions of SiH2Cl2 in the gas: exchange at Si–Cl", "what_changes": "the other molecule", "about": "These values are gathered from the members' own records, and the series may have further members that aren't given here. A pair of members is compared in the methods that have both. The methods disagree on it if two put it in opposite orders, each by more than any stated margin, and it's otherwise too close to tell if one is within that margin. Signs are counted likewise. A percentage is null where the mean size is within the margin. Agreement between methods doesn't show that they're right.", "quantities": [{"quantity": "the reaction's enthalpy at 298 K, in kJ/mol", "methods_and_checks": ["Single points in def2-TZVPD in PySCF, on ωB97X-D3(BJ) structures (or in a few cases ωB97X-V's) that the learned potential OrbMol-v2 proposed, with harmonic thermal terms. Each is one reaction of free molecules in the gas, which was listed by rule, and the pair may react faster in another way. Against measurements on small molecules, ωB97M-V missed three of our five marks. Its reaction enthalpies are off by 7 kJ/mol on average (8%) in 27 cases with no transition metal, which passed, and by 20 (24%) in 14 with one, which missed. Its 16 rates of abstraction are off threefold on average, which passed. Its 12 other rates are off twentyfold, and their changes between like cases by 106%, which missed. The worst are its only two of transition metals: Ti(NMe2)4 with NH3 is ten million times too slow, for no known reason, and Fe(CO)4 with H2, which changes spin, 20,000 times too fast. Its 20 activation energies are off by 7 kJ/mol (42%), which missed. In that order CCSD(T), which lacks that Ti case, is off by 6%, 16%, elevenfold, eightfold and 21%. Four more cases have no calculated rate. Nearly all the rates are of silanes and germanes, and none is of Mo, W, Ru, Rh or Ir, nor of an exchange between centres, a silylation, an addition to an oxo or a transfer of O."], "members": [{"member": "SiH2Cl2 + (CH3)2NNH2 → SiH2ClNHN(CH3)2 + HCl", "ωB97M-V": 21.2, "PW6B95-D3(BJ)": 23.9, "PBE0-D3(BJ)": 24.0, "r²SCAN-D4": 24.3}, {"member": "SiH2Cl2 + (CH3)3CNH2 → SiH2ClNHC(CH3)3 + HCl", "ωB97M-V": 21.6, "PW6B95-D3(BJ)": 22.6, "PBE0-D3(BJ)": 24.1, "r²SCAN-D4": 25.4}, {"member": "SiH2Cl2 + Al(CH3)3 → SiH2ClCH3 + Al(CH3)2Cl", "ωB97M-V": -86.5, "PW6B95-D3(BJ)": -86.6, "PBE0-D3(BJ)": -87.1, "r²SCAN-D4": -88.0}, {"member": "SiH2Cl2 + Al(N(CH3)2)3 → SiH2ClN(CH3)2 + Al(N(CH3)2)2Cl", "ωB97M-V": -61.0, "PW6B95-D3(BJ)": -59.6, "PBE0-D3(BJ)": -61.5, "r²SCAN-D4": -59.8}, {"member": "SiH2Cl2 + AlH3 → SiH3Cl + AlH2Cl", "note": "Its own record has doubts.", "ωB97M-V": -68.6, "PW6B95-D3(BJ)": -69.7, "PBE0-D3(BJ)": -68.6, "r²SCAN-D4": -71.3}, {"member": "SiH2Cl2 + AlI3 → SiH2ClI + AlClI2", "ωB97M-V": 6.8, "PW6B95-D3(BJ)": 7.8, "PBE0-D3(BJ)": 7.1, "r²SCAN-D4": 5.6}, {"member": "SiH2Cl2 + BH3 → SiH3Cl + BH2Cl", "ωB97M-V": -4.3, "PW6B95-D3(BJ)": -8.0, "PBE0-D3(BJ)": -8.4, "r²SCAN-D4": -7.3}, {"member": "SiH2Cl2 + CH3C(O)OH → SiH2ClOC(CH3)(O) + HCl", "ωB97M-V": 0.4, "PW6B95-D3(BJ)": 3.1, "PBE0-D3(BJ)": 7.8, "r²SCAN-D4": 3.1}, {"member": "SiH2Cl2 + CH3CH(CH3)OH → SiH2ClOCH(CH3)2 + HCl", "ωB97M-V": -17.8, "PW6B95-D3(BJ)": -15.4, "PBE0-D3(BJ)": -11.6, "r²SCAN-D4": -16.1}, {"member": "SiH2Cl2 + CH3CH2OH → SiH2ClOCH2CH3 + HCl", "note": "Its own record has doubts.", "ωB97M-V": -17.3, "PW6B95-D3(BJ)": -14.7, "PBE0-D3(BJ)": -11.0, "r²SCAN-D4": -16.1}, {"member": "SiH2Cl2 + CH3OH → SiH2ClOCH3 + HCl", "note": "Its own record has doubts.", "ωB97M-V": -16.3, "PW6B95-D3(BJ)": -13.6, "PBE0-D3(BJ)": -9.7, "r²SCAN-D4": -15.0}, {"member": "SiH2Cl2 + CH3SH → SiH2ClSCH3 + HCl", "note": "Its own record has doubts.", "ωB97M-V": 32.3, "PW6B95-D3(BJ)": 31.0, "PBE0-D3(BJ)": 27.4, "r²SCAN-D4": 30.4}, {"member": "SiH2Cl2 + H2 → SiH3Cl + HCl", "ωB97M-V": 82.2, "PW6B95-D3(BJ)": 83.7, "PBE0-D3(BJ)": 80.9, "r²SCAN-D4": 87.7}, {"member": "SiH2Cl2 + H2O2 → SiH2ClOOH + HCl", "note": "Its own record has doubts.", "ωB97M-V": -1.0, "PW6B95-D3(BJ)": 2.0, "PBE0-D3(BJ)": 6.2, "r²SCAN-D4": -1.9}, {"member": "SiH2Cl2 + HBr → SiH2BrCl + HCl", "ωB97M-V": 5.8, "PW6B95-D3(BJ)": 4.9, "PBE0-D3(BJ)": 3.6, "r²SCAN-D4": 5.8}, {"member": "SiH2Cl2 + HCOOH → SiH2ClOCHO + HCl", "ωB97M-V": 4.2, "PW6B95-D3(BJ)": 7.1, "PBE0-D3(BJ)": 11.6, "r²SCAN-D4": 6.9}, {"member": "SiH2Cl2 + HI → SiH2ClI + HCl", "ωB97M-V": 18.9, "PW6B95-D3(BJ)": 15.8, "PBE0-D3(BJ)": 12.7, "r²SCAN-D4": 17.4}, {"member": "SiH2Cl2 + HN(CH3)2 → SiH2ClN(CH3)2 + HCl", "ωB97M-V": 19.7, "PW6B95-D3(BJ)": 22.5, "PBE0-D3(BJ)": 22.2, "r²SCAN-D4": 22.7}, {"member": "SiH2Cl2 + N2H4 → SiH2ClNHNH2 + HCl", "ωB97M-V": 25.6, "PW6B95-D3(BJ)": 28.1, "PBE0-D3(BJ)": 27.9, "r²SCAN-D4": 26.8}, {"member": "SiH2Cl2 + PH3 → PH2SiH2Cl + HCl", "ωB97M-V": 75.4, "PW6B95-D3(BJ)": 72.5, "PBE0-D3(BJ)": 65.5, "r²SCAN-D4": 71.5}, {"member": "SiH2Cl2 + Si2Cl6 → SiH2ClSiCl3 + SiCl4", "ωB97M-V": 6.1, "PW6B95-D3(BJ)": 7.2, "PBE0-D3(BJ)": 7.1, "r²SCAN-D4": 6.5}, {"member": "SiH2Cl2 + Si2H6 → SiH3SiH2Cl + SiH3Cl", "ωB97M-V": 8.7, "PW6B95-D3(BJ)": 8.4, "PBE0-D3(BJ)": 8.8, "r²SCAN-D4": 10.2}, {"member": "SiH2Cl2 + SiH2Cl2 → SiH2ClSiHCl2 + HCl", "ωB97M-V": 103.4, "PW6B95-D3(BJ)": 96.6, "PBE0-D3(BJ)": 88.2, "r²SCAN-D4": 97.9}, {"member": "SiH2Cl2 + SiH4 → SiH3Cl + SiH3Cl", "ωB97M-V": 7.7, "PW6B95-D3(BJ)": 7.6, "PBE0-D3(BJ)": 7.8, "r²SCAN-D4": 8.8}, {"member": "SiH2Cl2 + SiH4 → SiH3SiH2Cl + HCl", "ωB97M-V": 101.5, "PW6B95-D3(BJ)": 95.4, "PBE0-D3(BJ)": 86.7, "r²SCAN-D4": 95.7}, {"member": "SiH2Cl2 + SiHCl3 → SiH2ClSiCl3 + HCl", "ωB97M-V": 101.2, "PW6B95-D3(BJ)": 94.3, "PBE0-D3(BJ)": 86.1, "r²SCAN-D4": 95.9}, {"member": "SiH2Cl2 + Zn(C2H5)2 → SiH2ClCH2CH3 + Zn(C2H5)Cl", "ωB97M-V": -83.2, "PW6B95-D3(BJ)": -83.7, "PBE0-D3(BJ)": -84.4, "r²SCAN-D4": -82.0}], "agreement": {"margin": 4.0, "all methods": {"on_each_member's_sign": {"agree": 24, "disagree": 0, "too_close_to_tell": 3}, "on_each_pair's_order": {"agree": 300, "disagree": 1, "too_close_to_tell": 50}}, "PW6B95-D3(BJ) against ωB97M-V": {"on_each_member's_sign": {"agree": 25, "disagree": 0, "too_close_to_tell": 2}, "on_each_pair's_order": {"agree": 316, "disagree": 0, "too_close_to_tell": 35}, "mean_difference": -0.13, "mean_absolute_difference_as_percent_of_the_mean_size": 6.4, "mean_absolute_difference_in_changes_between_members_as_percent_of_their_mean_size": 5.9}, "PBE0-D3(BJ) against ωB97M-V": {"on_each_member's_sign": {"agree": 24, "disagree": 0, "too_close_to_tell": 3}, "on_each_pair's_order": {"agree": 300, "disagree": 1, "too_close_to_tell": 50}, "mean_difference": -0.863, "mean_absolute_difference_as_percent_of_the_mean_size": 12.9, "mean_absolute_difference_in_changes_between_members_as_percent_of_their_mean_size": 13.0}, "r²SCAN-D4 against ωB97M-V": {"on_each_member's_sign": {"agree": 25, "disagree": 0, "too_close_to_tell": 2}, "on_each_pair's_order": {"agree": 314, "disagree": 0, "too_close_to_tell": 37}, "mean_difference": -0.0593, "mean_absolute_difference_as_percent_of_the_mean_size": 6.5, "mean_absolute_difference_in_changes_between_members_as_percent_of_their_mean_size": 6.0}}}, {"quantity": "the enthalpy of the fastest path's highest saddle over the free reactants at 298 K, in kJ/mol", "methods_and_checks": ["Single points in def2-TZVPD in PySCF, on ωB97X-D3(BJ) structures (or in a few cases ωB97X-V's) that the learned potential OrbMol-v2 proposed, with harmonic thermal terms. Each is one reaction of free molecules in the gas, which was listed by rule, and the pair may react faster in another way. Against measurements on small molecules, ωB97M-V missed three of our five marks. Its reaction enthalpies are off by 7 kJ/mol on average (8%) in 27 cases with no transition metal, which passed, and by 20 (24%) in 14 with one, which missed. Its 16 rates of abstraction are off threefold on average, which passed. Its 12 other rates are off twentyfold, and their changes between like cases by 106%, which missed. The worst are its only two of transition metals: Ti(NMe2)4 with NH3 is ten million times too slow, for no known reason, and Fe(CO)4 with H2, which changes spin, 20,000 times too fast. Its 20 activation energies are off by 7 kJ/mol (42%), which missed. In that order CCSD(T), which lacks that Ti case, is off by 6%, 16%, elevenfold, eightfold and 21%. Four more cases have no calculated rate. Nearly all the rates are of silanes and germanes, and none is of Mo, W, Ru, Rh or Ir, nor of an exchange between centres, a silylation, an addition to an oxo or a transfer of O."], "members": [{"member": "SiH2Cl2 + (CH3)2NNH2 → SiH2ClNHN(CH3)2 + HCl", "ωB97M-V": 30.4, "PW6B95-D3(BJ)": 34.4, "PBE0-D3(BJ)": 21.8, "r²SCAN-D4": 21.2}, {"member": "SiH2Cl2 + (CH3)3CNH2 → SiH2ClNHC(CH3)3 + HCl", "ωB97M-V": 13.8, "PW6B95-D3(BJ)": 15.8, "PBE0-D3(BJ)": 3.5, "r²SCAN-D4": 3.4}, {"member": "SiH2Cl2 + Al(CH3)3 → SiH2ClCH3 + Al(CH3)2Cl", "ωB97M-V": 56.6, "PW6B95-D3(BJ)": 48.4, "PBE0-D3(BJ)": 46.8, "r²SCAN-D4": 49.8}, {"member": "SiH2Cl2 + AlH3 → SiH3Cl + AlH2Cl", "note": "Its own record has doubts.", "ωB97M-V": 0.8, "PW6B95-D3(BJ)": -10.2, "PBE0-D3(BJ)": -12.7, "r²SCAN-D4": -13.7}, {"member": "SiH2Cl2 + AlI3 → SiH2ClI + AlClI2", "ωB97M-V": 41.9, "PW6B95-D3(BJ)": 32.5, "PBE0-D3(BJ)": 30.7, "r²SCAN-D4": 41.0}, {"member": "SiH2Cl2 + BH3 → SiH3Cl + BH2Cl", "ωB97M-V": 41.7, "PW6B95-D3(BJ)": 26.9, "PBE0-D3(BJ)": 20.5, "r²SCAN-D4": 25.8}, {"member": "SiH2Cl2 + CH3C(O)OH → SiH2ClOC(CH3)(O) + HCl", "ωB97M-V": 46.3, "PW6B95-D3(BJ)": 46.6, "PBE0-D3(BJ)": 41.6, "r²SCAN-D4": 39.3}, {"member": "SiH2Cl2 + CH3CH(CH3)OH → SiH2ClOCH(CH3)2 + HCl", "ωB97M-V": 24.4, "PW6B95-D3(BJ)": 26.1, "PBE0-D3(BJ)": 21.0, "r²SCAN-D4": 17.8}, {"member": "SiH2Cl2 + CH3CH2OH → SiH2ClOCH2CH3 + HCl", "note": "Its own record has doubts.", "ωB97M-V": 28.2, "PW6B95-D3(BJ)": 29.8, "PBE0-D3(BJ)": 24.7, "r²SCAN-D4": 21.2}, {"member": "SiH2Cl2 + CH3OH → SiH2ClOCH3 + HCl", "note": "Its own record has doubts.", "ωB97M-V": 34.7, "PW6B95-D3(BJ)": 36.8, "PBE0-D3(BJ)": 31.4, "r²SCAN-D4": 27.6}, {"member": "SiH2Cl2 + CH3SH → SiH2ClSCH3 + HCl", "note": "Its own record has doubts.", "ωB97M-V": 96.9, "PW6B95-D3(BJ)": 89.0, "PBE0-D3(BJ)": 75.2, "r²SCAN-D4": 76.9}, {"member": "SiH2Cl2 + H2 → SiH3Cl + HCl", "ωB97M-V": 218.5, "PW6B95-D3(BJ)": 211.1, "PBE0-D3(BJ)": 198.7, "r²SCAN-D4": 202.0}, {"member": "SiH2Cl2 + H2O2 → SiH2ClOOH + HCl", "note": "Its own record has doubts.", "ωB97M-V": 64.0, "PW6B95-D3(BJ)": 64.6, "PBE0-D3(BJ)": 57.9, "r²SCAN-D4": 49.6}, {"member": "SiH2Cl2 + HBr → SiH2BrCl + HCl", "ωB97M-V": 141.8, "PW6B95-D3(BJ)": 135.5, "PBE0-D3(BJ)": 126.3, "r²SCAN-D4": 128.6}, {"member": "SiH2Cl2 + HCOOH → SiH2ClOCHO + HCl", "ωB97M-V": 60.5, "PW6B95-D3(BJ)": 60.5, "PBE0-D3(BJ)": 55.7, "r²SCAN-D4": 53.7}, {"member": "SiH2Cl2 + HI → SiH2ClI + HCl", "ωB97M-V": 152.9, "PW6B95-D3(BJ)": 143.9, "PBE0-D3(BJ)": 132.8, "r²SCAN-D4": 137.3}, {"member": "SiH2Cl2 + HN(CH3)2 → SiH2ClN(CH3)2 + HCl", "ωB97M-V": 2.3, "PW6B95-D3(BJ)": 8.9, "PBE0-D3(BJ)": -6.2, "r²SCAN-D4": -9.1}, {"member": "SiH2Cl2 + N2H4 → SiH2ClNHNH2 + HCl", "ωB97M-V": 25.4, "PW6B95-D3(BJ)": 29.0, "PBE0-D3(BJ)": 15.2, "r²SCAN-D4": 11.2}, {"member": "SiH2Cl2 + PH3 → PH2SiH2Cl + HCl", "ωB97M-V": 156.6, "PW6B95-D3(BJ)": 142.3, "PBE0-D3(BJ)": 124.9, "r²SCAN-D4": 126.9}, {"member": "SiH2Cl2 + Si2Cl6 → SiH2ClSiCl3 + SiCl4", "ωB97M-V": 255.6, "PW6B95-D3(BJ)": 242.4, "PBE0-D3(BJ)": 245.2, "r²SCAN-D4": 257.2}, {"member": "SiH2Cl2 + Si2H6 → SiH3SiH2Cl + SiH3Cl", "ωB97M-V": 226.9, "PW6B95-D3(BJ)": 207.0, "PBE0-D3(BJ)": 205.4, "r²SCAN-D4": 213.8}, {"member": "SiH2Cl2 + SiH2Cl2 → SiH2ClSiHCl2 + HCl", "ωB97M-V": 249.7, "PW6B95-D3(BJ)": 231.5, "PBE0-D3(BJ)": 216.2, "r²SCAN-D4": 219.1}, {"member": "SiH2Cl2 + SiH4 → SiH3Cl + SiH3Cl", "ωB97M-V": 174.5, "PW6B95-D3(BJ)": 163.6, "PBE0-D3(BJ)": 159.6, "r²SCAN-D4": 165.1}, {"member": "SiH2Cl2 + SiH4 → SiH3SiH2Cl + HCl", "ωB97M-V": 237.1, "PW6B95-D3(BJ)": 220.4, "PBE0-D3(BJ)": 205.1, "r²SCAN-D4": 208.1}, {"member": "SiH2Cl2 + SiHCl3 → SiH2ClSiCl3 + HCl", "ωB97M-V": 262.6, "PW6B95-D3(BJ)": 244.3, "PBE0-D3(BJ)": 230.0, "r²SCAN-D4": 232.9}, {"member": "SiH2Cl2 + Zn(C2H5)2 → SiH2ClCH2CH3 + Zn(C2H5)Cl", "ωB97M-V": 76.8, "PW6B95-D3(BJ)": 67.2, "PBE0-D3(BJ)": 68.7, "r²SCAN-D4": 69.0}], "agreement": {"margin": 4.0, "all methods": {"on_each_member's_sign": {"agree": 23, "disagree": 1, "too_close_to_tell": 2}, "on_each_pair's_order": {"agree": 297, "disagree": 8, "too_close_to_tell": 20}}, "PW6B95-D3(BJ) against ωB97M-V": {"on_each_member's_sign": {"agree": 24, "disagree": 0, "too_close_to_tell": 2}, "on_each_pair's_order": {"agree": 302, "disagree": 4, "too_close_to_tell": 19}, "mean_difference": -6.64, "mean_absolute_difference_as_percent_of_the_mean_size": 8.0, "mean_absolute_difference_in_changes_between_members_as_percent_of_their_mean_size": 9.2}, "PBE0-D3(BJ) against ωB97M-V": {"on_each_member's_sign": {"agree": 23, "disagree": 0, "too_close_to_tell": 3}, "on_each_pair's_order": {"agree": 307, "disagree": 3, "too_close_to_tell": 15}, "mean_difference": -14.7, "mean_absolute_difference_as_percent_of_the_mean_size": 14.0, "mean_absolute_difference_in_changes_between_members_as_percent_of_their_mean_size": 10.7}, "r²SCAN-D4 against ωB97M-V": {"on_each_member's_sign": {"agree": 23, "disagree": 0, "too_close_to_tell": 3}, "on_each_pair's_order": {"agree": 309, "disagree": 2, "too_close_to_tell": 14}, "mean_difference": -13.3, "mean_absolute_difference_as_percent_of_the_mean_size": 12.8, "mean_absolute_difference_in_changes_between_members_as_percent_of_their_mean_size": 9.4}}}]}